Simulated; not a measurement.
{"property": "local vibrational modes of a defect", "host": "silicon", "formula": "Si", "defect": "C on a site of Si paired with Zn on a site of Si", "symbol": "C_Si–Zn_Si", "charge": "0", "space_group_of_the_host": "Fd-3m", "series": ["Local modes of C on a site of Si paired with another defect, in silicon", "Local modes of C_Si–Zn_Si in silicon, by charge", "Local modes of C_Si–Zn_Si(0) across hosts"], "method": "Every value is calculated by DFT, and not measured, in the plane-wave PAW program VASP 6.6.1, and is in the meta-GGA r²SCAN unless it's under another method's name. The cell has 216 sites, on the lattice of r²SCAN in our DFT code, with one mean-value k-point, a cutoff of 500 eV and the PAW files C_GW_new, Si and Zn_GW. Each run began with a rough one in PBEsol. The form and spin that it starts from were the lowest at this charge in HSE06, in a search of many sites, shapes and spins in our DFT code, on an earlier build, in which this charge is stable for some Fermi levels. That leaves out states whose carrier spreads into the host's bands. Such a search misses a lower form in about 4% of cases. r²SCAN relaxed that start, and moved the light atom (C#1) by ±0.02 Å along three axes. The other force constants began as the perfect supercell's in r²SCAN, with guessed springs for new bonds. Those that a local mode needs were then calculated, by further moves along it, until at least 95% of it lay along calculated moves. That analysis is by our own code. To compare methods, r²SCAN, the screened hybrid HSE06 and the GGAs PBEsol and RPBE were each set to relax the defect in a cell of 64 sites with one k-point, and to move it there along the highest of those modes, up to three (only the highest of a degenerate set), allowing for a small change in their shape. All keep that one lattice. Each method's own would change its values. There is no dispersion term, spin–orbit coupling, temperature or zero-point expansion of the lattice.", "lab_check": "For modes of heavier atoms, r²SCAN passed a check against 45 measured lines in semiconductors, with none in an oxide. It found no mode for one. Its harmonic values of the rest were 2.0% off on average and 9% at worst, and its changes between defects in one host were 8% off, with the right sign in 269 of the 270 that were over 3%. HSE06 was about 2% off, and PBEsol and RPBE 3 to 4% too low. Over both H and heavier atoms, 45 isotope shifts were 4.6% off. Most of the measured lines were read in abstracts, reviews and tables, and no mode in a gap of the host's bands was among them.", "known_error": "In four defects in silicon, a 2×2×2 k-mesh changed the local modes in this cell by at most 1.3%. But it changed the two of H beside Pt by 6% and 25%, and H beside Ag didn't converge on it, so a defect with a deep level and a soft bond can be much further off. Harder PAW files at 950 eV changed 115 defects' modes by 0.5% on average and 7% at most. Moving every atom changed three defects' by at most 0.2%. A mode near a band's edge can count as local in one cell and not in another, and one can be missed if it's weakly localised, above all in a gap, or if it lies mostly on a displaced neighbour. Under 1,000 cm⁻¹ HSE06's values, which come from its forces, are now and then rough. ", "definitions": "A local mode here lies outside the perfect crystal's phonon bands (over 1% above their top, or in a gap and 2.5% clear of them), and has at least 30% of its kinetic energy on the light atoms and their neighbours. The defect's other atoms may have modes of their own, which are given apart, and only where they were calculated and lie over 2% above the bands. The point group is that of the atoms within about 3 Å of the defect, to 0.05 Å. Modes that it makes degenerate are given as one, at their mean, since the cell's shape and its k-points can split them, and can lower the point group too. Wavenumbers are harmonic unless they're called anharmonic, and are for each element's commonest isotope. Whether a mode shows in infrared absorption or Raman scattering isn't calculated. A light atom's force constants and own wavenumbers are with every other atom held, along its three principal axes, and aren't lines of a spectrum. Its quartiles are those of the wavenumbers among which its kinetic energy along that axis is shared once all atoms move. Inside the host's bands these are rough, since they rest mostly on the perfect crystal's force constants, and are no sharp lines. A small v is a vacancy.", "notes": ["In r²SCAN an empty level lies only 0.20 eV above a filled one of the same spin, which can soften its modes too much.", "At this structure r²SCAN puts a net spin of 0 μB lower, by 0.05 eV, so this may not be its lowest state.", "HSE06 has no value for a mode that may mix strongly with others in that method, or that it found unstable.", "PBEsol has no value for a mode that may mix strongly with others in that method, or that it found unstable.", "RPBE has no value for a mode that may mix strongly with others in that method, or that it found unstable."], "structure_in_r²SCAN": {"shape": "One Zn lies 0.47 Å from a 4-fold site of Si, with 1 C at 2.09 Å and 3 Si at 2.48 to 2.53 Å. One C lies on a 4-fold site of Si, with 3 Si at 1.95 Å and 1 Zn at 2.09 Å. Those two atoms are 2.09 Å apart.", "point_group": "C3v", "atoms_Å": {"C#1": "0.000 0.000 0.000", "Si#2": "-1.218 -1.074 1.073", "Si#3": "1.078 -1.069 -1.231", "Si#4": "1.079 1.231 1.068", "Zn#5": "-1.183 1.222 -1.221"}, "largest_force_left_eV/Å": 0.007}, "electrons_in_r²SCAN": {"net_spin_μB": 2, "moments_in_the_atoms'_spheres_μB": {"Zn#5": 0.11}, "least_gap_within_one_spin_at_the_k_point_eV": 0.2, "energies_of_other_net_spins_above_it_unrelaxed_with_64_sites_and_one_k_point_eV": {"0 μB, with every electron paired (opposed spins weren't tried, and may lie lower)": -0.05, "4 μB": 1.5}}, "top_of_the_host's_phonon_bands_in_r²SCAN": "519 cm⁻¹, from the force constants of a perfect cell of 216 sites.", "local_modes": [{"r²SCAN_wavenumber_cm⁻¹": 649, "degeneracy": 2, "split_in_this_cell_into_cm⁻¹": [653, 645], "lies": "25% above the host's phonon bands", "shares_of_its_kinetic_energy": {"C#1": 0.8, "Si#2": 0.07, "Si#3": 0.06, "Si#4": 0.06}, "isotopes_in_r²SCAN": [{"change": "¹³C in place of ¹²C at C#1", "wavenumber_cm⁻¹": 629, "shift_cm⁻¹": -20.3}], "by_method_with_64_sites_and_one_k_point_cm⁻¹": {"r²SCAN": 652, "HSE06": 665, "PBEsol": 654, "RPBE": 649}, "methods'_range_as_%_of_their_mean": 2.3}, {"r²SCAN_wavenumber_cm⁻¹": 537, "degeneracy": 1, "lies": "3% above the host's phonon bands", "shares_of_its_kinetic_energy": {"C#1": 0.74, "Si#2": 0.05, "Si#3": 0.04, "Si#4": 0.04}, "moves_for_a_longest_of_1": {"C#1": "0.60 -0.57 0.57", "Si#2": "-0.02 0.12 -0.12", "Si#3": "-0.12 0.11 0.00", "Si#4": "-0.12 0.00 -0.11", "Zn#5": "-0.04 0.03 -0.03"}, "changes_of_bonds_with_those_moves": {"C#1–Si#2": -0.37, "C#1–Si#3": -0.41, "C#1–Si#4": -0.41, "C#1–Zn#5": 1.05}, "direction_of_C#1's_move": "2° from a ⟨111⟩ direction", "isotopes_in_r²SCAN": [{"change": "¹³C in place of ¹²C at C#1", "no_value": "It then mixes with other modes, or no longer counts as local."}], "note": "In a cell of 64 sites with one k-point it changed its shape, or by over 6%, so its value is less sure, and the methods aren't compared on it."}], "light_atoms_in_r²SCAN": [{"atom": "C#1", "neighbours_Å": {"Si#2": 1.946, "Si#3": 1.954, "Si#4": 1.955, "Zn#5": 2.094}, "principal_axes": [{"axis": "0.81 0.40 -0.43", "force_constant_eV/Å²": 15.8, "own_wavenumber_cm⁻¹": 598, "quartiles_cm⁻¹": [650, 650, 650]}, {"axis": "0.02 0.72 0.70", "force_constant_eV/Å²": 15.4, "own_wavenumber_cm⁻¹": 592, "quartiles_cm⁻¹": [640, 640, 640]}, {"axis": "-0.59 0.57 -0.57", "force_constant_eV/Å²": 11.1, "own_wavenumber_cm⁻¹": 502, "quartiles_cm⁻¹": [510, 540, 540]}]}], "bonds_by_method_with_64_sites_and_one_k_point_Å": {"mean from C#1 to Si#2, Si#3 and Si#4": {"r²SCAN": 1.953, "HSE06": 1.954, "PBEsol": 1.947, "RPBE": 1.953}}, "host_crystal": {"primitive_cell_Å": ["0.0000 2.7221 -2.7221", "-2.7221 -2.7221 0.0000", "0.0000 2.7221 2.7221"], "supercell_matrices": {"216 sites": [[-3, -6, -3], [-3, 0, 3], [-3, 0, -3]], "64 sites": [[-2, -4, -2], [-2, 0, 2], [-2, 0, -2]]}}, "run_times": ["r²SCAN relaxation, force constants and local modes, in VASP, in the main cell (216 atoms): 7,739 s on 32 vCPUs (AMD EPYC).", "r²SCAN relaxation and displacements, in VASP, in the small cell (64 atoms): 737 s on 16 vCPUs (AMD EPYC).", "HSE06 relaxation and displacements, in VASP, in the small cell (64 atoms): 1,512 s on 32 vCPUs (AMD EPYC).", "PBEsol relaxation and displacements, in VASP, in the small cell (64 atoms): 378 s on 16 vCPUs (AMD EPYC).", "RPBE relaxation and displacements, in VASP, in the small cell (64 atoms): 206 s on 16 vCPUs (AMD EPYC).", "r²SCAN single point at another spin, in VASP, in the small cell, 2 runs (64 atoms): 50 to 78 s each on 16 vCPUs (AMD EPYC)."]}